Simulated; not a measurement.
{"title": "He dissolved in CoAl, between its sites and at its vacancies", "series": ["He in intermetallic compounds, at vacancies", "He in intermetallic compounds, between the sites", "Light impurities in CoAl, at Al vacancies", "Light impurities in CoAl, at Co vacancies", "Light impurities in CoAl, between the sites"], "method": "Plane-wave PAW DFT in VASP 6.6.1, in a neutral periodic cell of the ideal crystal, of fixed size, with no spin–orbit coupling. The supercells have no spin, though PBEsol tested the guest's main structures for a moment. The learned potentials PET-MAD-S 1.6 and PET-OMAD-S 1.0 proposed structures and shaped the optimiser's steps, and give none of the values. r²SCAN relaxed them with quicker settings: a coarse 2×2×2 k-mesh, a smearing of 0.2 eV, a cutoff of 400 eV, and softer PAW datasets, some with fewer semicore shells. Those also gave the guest's force constants, by central differences with the host held still. Its final energies are single points at 500 eV, with the recommended or harder datasets, on a 5×5×5 mesh in the coarse mesh's density (Harris's energy), extrapolated from a smearing of 0.1 eV to none. For those each structure was given any symmetry that it had within 0.1 Å, and stretched to those datasets' lattice, which was relaxed at 800 eV. r²SCAN+rVV10, PBEsol and RPBE gave single points at those structures on the coarse mesh, stretched to each one's own lattice (for r²SCAN+rVV10 only to first order, by the pressure), and take r²SCAN's correction for the mesh and its force constants. Each relaxed its own gases and elements.", "search": "Each potential relaxed the guest from starts all over the crystal and within 2.8 Å of each vacancy, and shook the lowest forms. Forms with a neighbour of another element in the vacancy, and the guest at that neighbour's site, were also sought. r²SCAN screened the unlike low ones by single points, and relaxed the likeliest. A lower form can be missed, and the guest meets no other defect or guest. Twenty random cases were searched again, harder and from another seed but with the same potentials. They gave no lower interstitial, and one trap that was 0.04 eV lower. ", "definitions": "A solution energy is that of putting one guest atom in the crystal, in the lowest form found, and is positive where that costs energy. It's static unless it has the zero-point energies, of the guest and the gas alone. At a vacancy the guest may take the empty site or lie beside it, and the removed atom joins its own pure element (face-centred cubic Al; hexagonal close-packed Co), so those energies are lower in a crystal that is poor in that element, and the sites are not for one equilibrium. A binding energy is that gained when an interstitial guest meets a vacancy that is already there. A solubility is the guests per host atom in equilibrium with 1 bar of each named gas, for an ideal gas and guests that don't meet. Above about −2 it only says how far the guest's activity must fall for the solution to be dilute, and any compound that the guest forms with the host would cap it. Values at a temperature count the guest's own harmonic vibrations and its equivalent places, but not the host's vibrations, expansion, melting or changes of phase, which can be worth a decade or two. A relaxation volume is the defect's swelling of the crystal at a fixed shape: the rise in the cell's pressure times its volume, over the bulk modulus for an even scaling of the perfect crystal. A free crystal's can differ much where the crystal is anisotropic or its atoms shift under pressure, and a small one even in sign. The strain energy is roughly what the even swelling would release, and hasn't been taken off.", "known_errors": "We found no sound measurement for this sort of guest and host, so these values are unchecked. In tests, a still finer mesh moved solution and binding energies by up to 0.07 eV (6%) in eight cases, harder datasets at 600 eV by up to 0.04 eV (1%) in six, and a self-consistent density moved five solution energies by up to 0.03 eV (1%). Seventeen metals' vacancies were within 3% of a second program's. The fine mesh's own correction can be 0.6 eV (20 to 60%), so the other methods, which borrow it, aren't wholly independent. The cell's size wasn't tested. Relaxation volumes come from the coarse mesh, and were up to 12% off for five interstitials, and probably about 20% for copper's vacancy, though one doubtful test gave 50%.", "doubts": ["In tests with spin in another program, r²SCAN gave this crystal moments, alone or around a vacancy, which are probably an error of that functional. These runs leave them out."], "host": {"name": "CoAl", "structure": "CsCl type", "space_group": "Pm-3m (221)", "r²SCAN lattice constants, Å": [2.822, 2.822, 2.822], "r²SCAN bulk modulus, under a uniform stretch with no relaxation, GPa": 198, "supercell": "108 sites, about 12 Å or more from their images", "formation energy, eV per atom": {"r²SCAN": -0.57, "r²SCAN+rVV10": -0.56, "PBEsol": -0.63, "RPBE": -0.58}, "r²SCAN mean Bader charges, e": {"Co": -2.05, "Al": 2.05}}, "forms": {"as an interstitial": {"solution energy, eV": {"from He gas": {"static": {"r²SCAN": 5.89, "r²SCAN+rVV10": 5.88, "PBEsol": 5.36, "RPBE": 5.63}, "with zero-point energies": {"r²SCAN": 5.99, "r²SCAN+rVV10": 5.98, "PBEsol": 5.46, "RPBE": 5.73}}}, "agreement": "r²SCAN, r²SCAN+rVV10, PBEsol and RPBE put the static solution energy from He gas from 5.36 to 5.89 eV, a spread of 9% of r²SCAN's value.", "log₁₀ of the solubility in this form": {"under He": {"100 °C": {"r²SCAN": -86.3, "r²SCAN+rVV10": -86.2, "PBEsol": -79.1, "RPBE": -82.8}, "400 °C": {"r²SCAN": -50.5, "r²SCAN+rVV10": -50.5, "PBEsol": -46.6, "RPBE": -48.6}, "800 °C": {"r²SCAN": -34.0, "r²SCAN+rVV10": -33.9, "PBEsol": -31.5, "RPBE": -32.7}}}, "r²SCAN's lowest form": {"form": "The guest lies 1.41 Å from the nearest site, which is one of Co.", "guest's nearest atoms' distances, Å": {"Co": [1.62, 1.62]}, "guest's Bader charge, e": -0.22, "guest's Bader volume, Å³": 3.6, "quanta of the guest's vibrations, meV": [60, 60, 79], "relaxation volume, Å³": 8.6, "strain energy of the fixed cell, eV": 0.04, "atoms around the guest (x y z from it, Å)": "Co 0.00 0.00 1.62; Co 0.00 0.00 -1.62; Al -1.51 -1.51 0.00; Al 1.51 1.51 0.00; Al -1.51 1.51 0.00; Al 1.51 -1.51 0.00; Co -2.80 0.00 -1.41; Co 0.00 -2.80 -1.41; Co -2.80 0.00 1.41; Co 0.00 -2.80 1.41; Co 0.00 2.80 -1.41; Co 2.80 0.00 -1.41; Co 0.00 2.80 1.41; Co 2.80 0.00 1.41; Al -1.43 1.43 2.85; Al 1.43 -1.43 2.85; Al -1.43 -1.43 2.85; Al 1.43 1.43 -2.85; Al 1.43 -1.43 -2.85; Al -1.43 1.43 -2.85; Al 1.43 1.43 2.85; Al -1.43 -1.43 -2.85"}}, "at the Al vacancy": {"lone vacancy's formation energy, eV": {"r²SCAN": 3.24, "r²SCAN+rVV10": 3.32, "PBEsol": 3.2, "RPBE": 2.81}, "solution energy, with the making of the vacancy, eV": {"from He gas": {"static": {"r²SCAN": 5.29, "r²SCAN+rVV10": 5.34, "PBEsol": 5.14, "RPBE": 4.88}, "with zero-point energies": {"r²SCAN": 5.38, "r²SCAN+rVV10": 5.43, "PBEsol": 5.24, "RPBE": 4.97}}}, "binding energy, eV": {"static": {"r²SCAN": 3.84, "r²SCAN+rVV10": 3.86, "PBEsol": 3.41, "RPBE": 3.56}, "with zero-point energies": {"r²SCAN": 3.84, "r²SCAN+rVV10": 3.87, "PBEsol": 3.42, "RPBE": 3.57}}, "agreement": "r²SCAN, r²SCAN+rVV10, PBEsol and RPBE put the static binding energy from 3.41 to 3.86 eV, a spread of 12% of r²SCAN's value.", "log₁₀ of the vacancies per host atom that would trap half of the guests": {"100 °C": {"r²SCAN": -51.8, "r²SCAN+rVV10": -52.1, "PBEsol": -46.0, "RPBE": -48.0}, "400 °C": {"r²SCAN": -28.6, "r²SCAN+rVV10": -28.8, "PBEsol": -25.5, "RPBE": -26.5}, "800 °C": {"r²SCAN": -17.9, "r²SCAN+rVV10": -18.0, "PBEsol": -15.9, "RPBE": -16.6}}, "in r²SCAN": {"form": "The guest is on a site of Al, 0.0 Å from its centre.", "guest's nearest atoms' distances, Å": {"Co": [2.48, 2.48, 2.48, 2.48, 2.48, 2.48, 2.48, 2.48], "Al": [2.78, 2.78, 2.78, 2.78, 2.78, 2.78]}, "guest's Bader charge, e": -0.11, "guest's Bader volume, Å³": 4.8, "quanta of the guest's vibrations, meV": [63, 63, 63], "relaxation volume, Å³": -0.6, "strain energy of the fixed cell, eV": 0.0, "atoms around the guest (x y z from it, Å)": "Co 1.43 -1.43 -1.43; Co -1.43 1.43 -1.43; Co 1.43 1.43 1.43; Co -1.43 -1.43 -1.43; Co 1.43 -1.43 1.43; Co -1.43 1.43 1.43; Co -1.43 -1.43 1.43; Co 1.43 1.43 -1.43; Al 0.00 -2.78 0.00; Al 0.00 0.00 2.78; Al -2.78 0.00 0.00; Al 0.00 0.00 -2.78; Al 2.78 0.00 0.00; Al 0.00 2.78 0.00"}}, "at the Co vacancy": {"lone vacancy's formation energy, eV": {"r²SCAN": 1.02, "r²SCAN+rVV10": 1.07, "PBEsol": 1.1, "RPBE": 0.94}, "solution energy, with the making of the vacancy, eV": {"from He gas": {"static": {"r²SCAN": 3.14, "r²SCAN+rVV10": 3.15, "PBEsol": 2.95, "RPBE": 2.98}, "with zero-point energies": {"r²SCAN": 3.24, "r²SCAN+rVV10": 3.25, "PBEsol": 3.05, "RPBE": 3.09}}}, "binding energy, eV": {"static": {"r²SCAN": 3.78, "r²SCAN+rVV10": 3.8, "PBEsol": 3.51, "RPBE": 3.58}, "with zero-point energies": {"r²SCAN": 3.78, "r²SCAN+rVV10": 3.8, "PBEsol": 3.51, "RPBE": 3.58}}, "agreement": "r²SCAN, r²SCAN+rVV10, PBEsol and RPBE put the static binding energy from 3.51 to 3.80 eV, a spread of 8% of r²SCAN's value.", "log₁₀ of the vacancies per host atom that would trap half of the guests": {"100 °C": {"r²SCAN": -50.8, "r²SCAN+rVV10": -51.2, "PBEsol": -47.2, "RPBE": -48.2}, "400 °C": {"r²SCAN": -28.1, "r²SCAN+rVV10": -28.3, "PBEsol": -26.1, "RPBE": -26.6}, "800 °C": {"r²SCAN": -17.5, "r²SCAN+rVV10": -17.7, "PBEsol": -16.3, "RPBE": -16.6}}, "in r²SCAN": {"form": "The guest is on a site of Co, 0.0 Å from its centre.", "guest's nearest atoms' distances, Å": {"Al": [2.41, 2.41, 2.41, 2.41, 2.41, 2.41, 2.41, 2.41], "Co": [2.88, 2.88, 2.88, 2.88, 2.88, 2.88]}, "guest's Bader charge, e": -0.16, "guest's Bader volume, Å³": 4.8, "quanta of the guest's vibrations, meV": [67, 67, 67], "relaxation volume, Å³": 1.8, "strain energy of the fixed cell, eV": 0.0, "atoms around the guest (x y z from it, Å)": "Al -1.39 1.39 1.39; Al 1.39 -1.39 1.39; Al -1.39 -1.39 -1.39; Al -1.39 -1.39 1.39; Al 1.39 1.39 -1.39; Al 1.39 1.39 1.39; Al -1.39 1.39 -1.39; Al 1.39 -1.39 -1.39; Co 0.00 0.00 2.88; Co -2.88 0.00 0.00; Co 0.00 -2.88 0.00; Co 0.00 2.88 0.00; Co 0.00 0.00 -2.88; Co 2.88 0.00 0.00"}}}, "run_times": ["a perfect crystal, relaxed in r²SCAN in VASP, 4 runs (1 to 2 atoms): 50 to 189 s each on 32 vCPUs (AMD EPYC, Intel Xeon).", "a perfect crystal, relaxed in PBEsol in VASP, 3 runs (1 to 2 atoms): 21 to 140 s each on 32 vCPUs (AMD EPYC).", "a perfect crystal, relaxed in RPBE in VASP, 3 runs (1 to 2 atoms): 27 to 172 s each on 32 vCPUs (AMD EPYC).", "a perfect crystal, relaxed in r²SCAN+rVV10 in VASP, 3 runs (1 to 2 atoms): 52 to 237 s each on 32 vCPUs (AMD EPYC).", "a reference gas, relaxed in r²SCAN in VASP, with its vibrations (1 atoms): 48 s on 16 vCPUs (AMD EPYC).", "a reference gas, relaxed in PBEsol in VASP, with its vibrations (1 atoms): 33 s on 16 vCPUs (AMD EPYC).", "a reference gas, relaxed in RPBE in VASP, with its vibrations (1 atoms): 43 s on 16 vCPUs (AMD EPYC).", "a reference gas, relaxed in r²SCAN+rVV10 in VASP, with its vibrations (1 atoms): 65 s on 16 vCPUs (AMD EPYC).", "single points in r²SCAN and r²SCAN+rVV10 in VASP, with Bader charges by critic2, and r²SCAN's levels on the fine mesh, 8 runs (107 to 109 atoms): 1,360 to 9,294 s each on 32 vCPUs (AMD EPYC, Intel Xeon).", "a PBEsol single point in VASP, on the coarse mesh, 8 runs (107 to 109 atoms): 509 to 904 s each on 16 vCPUs (AMD EPYC, Intel Xeon).", "a RPBE single point in VASP, on the coarse mesh, 8 runs (107 to 109 atoms): 530 to 1,139 s each on 16 vCPUs (AMD EPYC, Intel Xeon).", "a search for forms and paths with the learned potential PET-MAD-S 1.6, which only proposes structures (109 atoms): 281 s on 8 vCPUs (AMD EPYC).", "a search for forms and paths with the learned potential PET-OMAD-S 1.0, which only proposes structures (109 atoms): 1,016 s on 8 vCPUs (Intel Xeon).", "the choice of the next runs, with any further paths from the learned potential PET-MAD-S 1.6, 5 runs: 2 to 4 s each on 4 vCPUs (AMD EPYC, Intel Xeon).", "a r²SCAN single point in VASP, to screen a proposed structure, 14 runs (107 to 109 atoms): 548 to 2,466 s each on 16 vCPUs (AMD EPYC, Intel Xeon).", "a r²SCAN relaxation in VASP, with the guest's force constants, 5 runs (108 to 109 atoms): 1,266 to 2,420 s each on 32 vCPUs (AMD EPYC).", "a r²SCAN search for a saddle in VASP, with the guest's force constants and a descent to its ends, 4 runs (109 atoms): 2,782 to 8,315 s each on 32 vCPUs (AMD EPYC, Intel Xeon).", "a r²SCAN search for a saddle in VASP, from an elastic band, with the guest's force constants and a descent to its ends (109 atoms): 9,237 s on 32 vCPUs (AMD EPYC).", "PBEsol single points in VASP, with and without spin, 4 runs (108 to 109 atoms): 1,566 to 2,011 s each on 16 vCPUs (AMD EPYC, Intel Xeon).", "a search for single sites' forms with the learned potential PET-MAD-S 1.6, which only proposes structures, 2 runs (107 atoms): 185 to 326 s each on 4 vCPUs (AMD EPYC).", "a search for single sites' forms with the learned potential PET-OMat-S 1.0, which only proposes structures, 2 runs (107 atoms): 152 to 244 s each on 4 vCPUs (AMD EPYC).", "a r²SCAN relaxation in VASP, 3 runs (107 atoms): 760 to 1,330 s each on 32 vCPUs (AMD EPYC).", "a search for the guest's forms at a vacancy with the learned potential PET-MAD-S 1.6, which only proposes structures, 4 runs (108 atoms): 93 to 171 s each on 8 vCPUs (AMD EPYC, Intel Xeon).", "a search for the guest's forms at a vacancy with the learned potential PET-OMAD-S 1.0, which only proposes structures, 2 runs (108 atoms): 84 to 85 s each on 8 vCPUs (AMD EPYC, Intel Xeon)."]}